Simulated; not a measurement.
{"formula": "Ba5Bi2O9(O2)", "space_group": "C2", "property": "band gap", "method": {"name": "HSE06, without phonons or spin–orbit coupling, but for the values that name the coupling", "program": "dft", "known_error": "In our tests on 150 semiconductors to which it gave 1 to 4 eV, HSE06 missed the measured gap by 0.3 eV on average, and was up to about 1 eV too narrow in ionic ones."}, "notes": ["The change that spin–orbit coupling makes to the gap is from HSE06 made self-consistent with it."], "structure": {"cell": {"a": 6.207, "b": 10.704, "c": 18.753, "beta": 93.01}, "sites": [["Ba", "2a", 0, 0, 0], ["Ba", "2b", 0, 0.3179, 0.5], ["Ba", "4c", 0.002, 0.6572, 0.617], ["Ba", "4c", 0.0019, 0.6565, 0.1172], ["Ba", "4c", 0.0081, 0.3168, 0.727], ["Ba", "4c", 0.0135, 0.9897, 0.2267], ["Bi", "4c", 0.0183, 0.3265, 0.9196], ["Bi", "4c", 0.0157, 0.9897, 0.4196], ["O", "2a", 0, 0.478, 0], ["O", "2b", 0, 0.8367, 0.5], ["O", "4c", 0.039, 0.1608, 0.3733], ["O", "4c", 0.0454, 0.1582, 0.8701], ["O", "4c", 0.0886, 0.7074, 0.2512], ["O", "4c", 0.1194, 0.6368, 0.7516], ["O", "4c", 0.1925, 0.4107, 0.1524], ["O", "4c", 0.206, 0.9146, 0.652], ["O", "4c", 0.2189, 0.4135, 0.6236], ["O", "4c", 0.2127, 0.9045, 0.1204], ["O", "4c", 0.2255, 0.0591, 0.5104], ["O", "4c", 0.2237, 0.2547, 0.0118]], "relaxed_in": "r²SCAN", "starting_structure": "a guess, made by putting other elements into another crystal's structure, and relaxing or resizing it with learned potentials"}, "values": {"band_gap_eV": 2.66, "gap_type": "direct", "valence_top_at": "Γ", "conduction_bottom_at": "Γ", "least_direct_gap_eV": 2.66, "band_gap_with_spin_orbit_eV": 2.7, "least_direct_gap_with_spin_orbit_eV": 2.7}, "ground_state": {"method": "r²SCAN", "program": "dft", "energy_above_hull_meV_per_atom": 5, "band_gap_eV": 1.62, "band_gap_with_spin_orbit_eV": 1.65, "magnetic_order": "none"}, "run_times": {"this_property": ["HSE06 single point (36 atoms, 30 k-points): 55 s on 32 vCPUs (AMD EPYC).", "HSE06 single point (36 atoms, 9 k-points): 31 s on 16 vCPUs (AMD EPYC).", "HSE06+SOC single point (36 atoms, 9 k-points): 2.2 min on 32 vCPUs (AMD EPYC).", "Together these used 1.8 vCPU-hours."]}}